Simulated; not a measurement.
{"material": "Ruddlesden–Popper Sr₂HfO₄, stress-free", "wanted": "its energy against competing phases", "series": ["Ruddlesden–Popper Sr₂MO₄, stress-free: M changes", "Ruddlesden–Popper A₂HfO₄, stress-free: A changes", "Ruddlesden–Popper Srₙ₊₁HfₙO₃ₙ₊₁, stress-free: n changes"], "method": "Plane-wave PAW DFT in VASP 6.6.1 (a patched build, r10), at 0 K and without spin, in a neutral periodic cell, Sr₈Hf₄O₁₆. It has a cutoff of 600 eV, mostly the GW potentials, a correction for Pulay stress, and 8 k-points, moved a quarter of a step off Γ. The learned potential PET-MAD searched for distortions from 34 shaken starts, and PBEsol relaxed its lowest 2 minima and went on from the lowest. Each functional relaxed the atoms and the lattice itself, and went on downhill wherever a vibration at Γ was unstable, alone or with a strain, whose stiffness was taken from the learned potential. So only distortions with this cell's period were tried. Each other phase has its own search and relaxations, in a cell and on a k-mesh of its own. HSE06's energies are for the r²SCAN+rVV10 structures, as PBEsol's on a fine k-mesh plus the hybrid's change from it on a coarse one.", "definitions": "A formula unit is that of the undoped host, Sr₂HfO₄, with its share of any added or missing atoms. Energies have no zero-point or thermal part, and no surfaces. A cell's framework is the bonds of the cations on Hf's sites, up to 1.3 times each one's mean length. The cell counts as its phase while it keeps most of the ideal framework's bonds, gains few others, and keeps roughly its shape, so it may be tilted, distorted, or rebuilt around a dopant. Coordinations are Hoppe's effective ones. Other compounds of these elements, which weren't tried, may lie lower.", "known_errors": ["These energies have no check against measurements for such oxides.", "In four cases, finer k-meshes moved these energies by up to 1.5 meV per formula unit (6% of that difference), and HSE06's by up to 4 meV (1% of that one).", "The learned potential slightly favours polar forms. Of the first 135 cells that were searched again from another seed, two ended lower, by 1 and 4 meV per formula unit. "], "a_formula_unit_could_split_into": {"perovskite SrHfO₃": 1.0, "rock-salt SrO": 1.0}, "its energy over the compounds into which it could split, in meV per formula unit": {"r²SCAN+rVV10": 113.3, "PBEsol": 67.2, "LDA": 112.2, "HSE06": 46.8, "methods_agree_on_the_sign": "yes"}, "each_phase_in_r²SCAN+rVV10": {"Ruddlesden–Popper": {"space_group": "P4_2/ncm", "a_b_c_A": [4.103, 4.103, 12.545], "volume_per_formula_unit_A3": 105.59, "mean_bond_A_and_coordination": {"Sr": [2.627, 6.6], "Hf": [2.071, 6.0]}, "framework's_bonds": {"ideal": 24, "lost": 0, "new": 0}, "largest_shift_from_an_ideal_site_A": 0.38, "HSE06_gap_eV": 5.43}, "perovskite SrHfO₃": {"space_group": "Pnma", "a_b_c_A": [4.078, 4.078, 4.071], "volume_per_formula_unit_A3": 67.69, "mean_bond_A_and_coordination": {"Sr": [2.687, 8.2], "Hf": [2.078, 6.0]}, "framework's_bonds": {"ideal": 24, "lost": 0, "new": 0}, "largest_shift_from_an_ideal_site_A": 0.41, "HSE06_gap_eV": 5.86}, "rock-salt SrO": {"space_group": "Fm-3m", "a_b_c_A": [5.142, 5.142, 5.142], "volume_per_formula_unit_A3": 33.99, "mean_bond_A_and_coordination": {"Sr": [2.571, 6.0]}, "framework's_bonds": {"ideal": 48, "lost": 0, "new": 0}, "largest_shift_from_an_ideal_site_A": 0.0, "HSE06_gap_eV": 4.81}}, "run_times": ["a search with the learned potential PET-MAD, 3 runs (16 to 28 atoms): 47 to 133 s each on 16 vCPUs (AMD EPYC).", "PBEsol relaxation in VASP, 7 runs (16 to 28 atoms): 121 to 367 s each on 16 vCPUs (AMD EPYC, Intel Xeon).", "PBEsol forces on displaced atoms in VASP, 5 runs (16 to 28 atoms): 356 to 973 s each on 16 vCPUs (AMD EPYC, Intel Xeon).", "r²SCAN+rVV10 relaxation in VASP, 3 runs (16 to 28 atoms): 925 to 1,025 s each on 16 vCPUs (AMD EPYC).", "PBEsol permittivity and Born charges by perturbation theory in VASP, 4 runs (16 to 28 atoms): 544 to 1,005 s each on 16 vCPUs (AMD EPYC).", "r²SCAN+rVV10 forces on displaced atoms in VASP, 5 runs (16 to 28 atoms): 646 to 888 s each on 16 vCPUs (AMD EPYC).", "r²SCAN+rVV10 relaxation under constant forces in VASP (28 atoms): 787 s on 16 vCPUs (AMD EPYC).", "r²SCAN+rVV10 levels on a fine mesh in VASP (28 atoms): 360 s on 16 vCPUs (AMD EPYC).", "PBEsol relaxation under constant forces in VASP (28 atoms): 175 s on 16 vCPUs (Intel Xeon).", "PBEsol levels on a fine mesh in VASP, 4 runs (16 to 28 atoms): 141 to 333 s each on 16 vCPUs (AMD EPYC, Intel Xeon).", "LDA relaxation in VASP, 3 runs (16 to 28 atoms): 299 to 620 s each on 16 vCPUs (AMD EPYC).", "LDA forces on displaced atoms in VASP, 5 runs (16 to 28 atoms): 120 to 584 s each on 16 vCPUs (AMD EPYC, Intel Xeon).", "LDA permittivity and Born charges by perturbation theory in VASP (28 atoms): 938 s on 16 vCPUs (AMD EPYC).", "LDA relaxation under constant forces in VASP (28 atoms): 155 s on 16 vCPUs (AMD EPYC).", "LDA levels on a fine mesh in VASP (28 atoms): 297 s on 16 vCPUs (AMD EPYC).", "HSE06 single point in VASP, 3 runs (16 to 28 atoms): 338 to 2,047 s each on 32 vCPUs (AMD EPYC).", "dielectric-dependent hybrid single point in VASP (28 atoms): 1,170 s on 32 vCPUs (Intel Xeon)."]}